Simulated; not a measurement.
{"reaction": "MoH2Cp2 + Si(CH3)(OSiH3)3 → MoH2(CH3)Cp + Si(OSiH3)3(cyclo[CHCHCHCHCH])", "site": "Si(CH3)(OSiH3)3 stands for a methyl. The surface is a low-k SiOCH.", "what": "Exchange. It breaks Mo–C and Si–C, and makes Mo–C and Si–C.", "abbreviations": {"Cp": "cyclopentadienyl, C5H5"}, "about": "In area-selective deposition, unwanted growth often starts at a few sites or flaws of the surface that should stay bare. This is one first reaction at such a site, of a precursor, a fragment of one, an inhibitor, a co-reactant or a by-product. The second reactant is a small molecule that stands for one site of a surface, and its other groups only cap the bonds that would go on into the solid. It's free in the gas, so it lacks the solid's stiffness, crowding and neighbouring sites, and a cap that bends round and binds can set a value or a trend. Each molecule is taken as a monomer, though some dimerise, as many of Al's do. The entropies and rates are those of two free molecules, so they don't give a chance of sticking to a surface. The reaction was listed by rule, so the same pair may react faster in another way, and its molecules may never have been made. A complex may be held by a cap, and needn't be the lowest. Formulas show which atoms were joined at the start, and no multiple bonds.", "method": {"program": "PySCF 2.15.1, in Gaussian basis sets with density fitting. Elements beyond Kr have scalar-relativistic core potentials, and lighter ones no relativity.", "search": "The learned potential OrbMol-v2 searched each molecule's shapes, conformers and spins. It sought the path from random guesses with the bonds half made, and by drawing the free molecules together, and followed each saddle down on both sides. Isomers of one complex are taken to interconvert freely.", "structures": "The lowest few forms of each molecule and the lowest path's saddles were relaxed in ωB97X-D3(BJ), in def2-TZVP with def2-SVP on C and H. So were that path's intermediates, and the reactants' complex and the deepest one where the potential binds them by over 34 kJ/mol, in one whole spin. That functional also gave the harmonic vibrations (by finite differences), the dipoles, the Mayer bond orders and the Hirshfeld charges, whose free atoms are spherical, spin-restricted Hartree–Fock ones.", "energies": "Single points on those structures in def2-TZVPD, with no counterpoise correction. ωB97M-V is the main method, and each molecule has the spin that is lowest in it. Open shells are unrestricted, and so is a singlet saddle, pair's complex or molecule with a partly filled d shell, where ωB97X-D3(BJ) finds that lower. Those states were tested for stability only in that functional, from which the others start. The d⁰ molecules of Cr, Ru and Os were tested too, unless a doubt says otherwise, but are taken as open shells only where all four functionals prefer that by 8 kJ/mol or more, since exact exchange favours it. Other singlet molecules are restricted and untested. r²SCAN has no exact exchange, and usually puts barriers too low. Spin–orbit coupling is left out, but for the levels of free O, OH and halogen atoms, which are from separate first-order PBE0 runs in our DFT code.", "thermal_terms": "Ideal gases at 1 bar, of rigid rotors with unscaled harmonic vibrations, each in one conformer. The entropy of modes under about 100 cm⁻¹ is damped by Grimme's formula. All the methods share these terms.", "rates": "Transition-state theory from the free reactants over each saddle, with Eckart's tunnelling. That is in series with their meeting, as hard spheres 5 Å across, and with the products' parting, by detailed balance with such a meeting (or for a single product, with its falling apart at kT/h). They're forward rates, in the limit of high pressure, with any complex in a steady state. An error of 10 kJ/mol changes one eightfold at 300 °C. The shared entropies' error can be tenfold too, and isn't in the spread."}, "known_errors": ["Against measurements on small molecules, ωB97M-V missed three of our five marks. Its reaction enthalpies are off by 7 kJ/mol on average (8%) in 27 cases with no transition metal, which passed, and by 20 (24%) in 14 with one, which missed. Its 16 rates of abstraction are off threefold on average, which passed. Its 12 other rates are off twentyfold, and their changes between like cases by 106%, which missed. The worst are its only two of transition metals: Ti(NMe2)4 with NH3 is ten million times too slow, for no known reason, and Fe(CO)4 with H2, which changes spin, 20,000 times too fast. Its 20 activation energies are off by 7 kJ/mol (42%), which missed. In that order CCSD(T), which lacks that Ti case, is off by 6%, 16%, elevenfold, eightfold and 21%. Four more cases have no calculated rate. Nearly all the rates are of silanes and germanes, and none is of Mo, W, Ru, Rh or Ir, nor of an exchange between centres, a silylation, an addition to an oxo or a transfer of O.", "In 47 random cases with a rate, most of them small, a separate search from other random starts gave one over ten times higher in 1 (2%), by 300,000 times, and over ten times lower in 2.", "DFT refines only the potential's lowest saddle for a stage, unless that fails. ", "No site's model was checked against a measurement on a surface. So a small difference between two sites may be chance."], "molecules": {"MoH2Cp2": {"spin": "singlet", "reacting_bonds": ["Mo–C 2.22 Å, order 0.54; summed over that group's 5 donor atoms, 2.41"], "charges_e": ["Mo +0.35"], "dipole_D": 1.38, "symmetry_number": 2}, "Si(CH3)(OSiH3)3": {"spin": "singlet", "reacting_bonds": ["Si–C 1.84 Å, order 1.22"], "charges_e": ["Si +0.57"], "dipole_D": 0.15, "symmetry_number": 3}, "MoH2(CH3)Cp": {"spin": "singlet", "other_spins_over_it_kJ_mol": {"triplet": {"ωB97M-V": 25.5, "PW6B95-D3(BJ)": 37.0, "PBE0-D3(BJ)": 27.9, "r²SCAN-D4": 24.5}}, "reacting_bonds": ["Mo–C 2.08 Å, order 1.01"], "charges_e": ["Mo +0.46"], "dipole_D": 2.56, "symmetry_number": 1}, "Si(OSiH3)3(cyclo[CHCHCHCHCH])": {"spin": "singlet", "reacting_bonds": ["Si–C 1.87 Å, order 0.98"], "charges_e": ["Si +0.56"], "dipole_D": 0.71, "symmetry_number": 1}}, "reaction_enthalpy_at_298_K_kJ_mol": {"ωB97M-V": 301.3, "PW6B95-D3(BJ)": 311.6, "PBE0-D3(BJ)": 305.0, "r²SCAN-D4": 295.8, "range": "15.8 kJ/mol, 5% of their mean size", "signs": "agree"}, "of_which_zero_point_kJ_mol": -14.9, "reaction_entropy_at_298_K_J_mol_K": 41.3, "ωB97M-V_reaction_free_energy_at_1_bar_kJ_mol": {"100 °C": 285.9, "200 °C": 281.7, "300 °C": 277.3, "400 °C": 272.8}, "paths": [{"whole_spin": "singlet", "tries": 372, "path": "The lowest found. A lower one may exist.", "stages": [{"imaginary_mode_cm-1": "173i", "enthalpy_over_the_free_reactants_at_298_K_kJ_mol": {"ωB97M-V": 327.6, "PW6B95-D3(BJ)": 316.0, "PBE0-D3(BJ)": 314.9, "r²SCAN-D4": 316.2, "range": "12.7 kJ/mol, 4% of their mean size", "signs": "agree"}, "of_which_zero_point_kJ_mol": 5.9, "entropy_at_298_K_J_mol_K": -208.7, "parting": ["Mo–C 2.16 Å, order 0.65; summed over that group's 5 donor atoms, 2.23", "Si–C 2.03 Å, order 0.66"], "forming": ["Mo–C 2.40 Å, order 0.50", "Si–C 3.01 Å, order 0.07"], "other_bonds_between_the_two": ["Mo–Si 2.74 Å, order 0.44", "H–Si 1.69 Å, order 0.38"], "charge_on_the_first_reactants_atoms_e": 0.22, "structure_Å": "Mo 0.00 0.00 0.00; C 0.30 -2.28 0.21; H -0.27 -2.85 0.94; C 1.45 -1.49 0.58; H 1.89 -1.36 1.57; C 1.98 -1.10 -0.68; H 2.89 -0.50 -0.79; C 1.59 -2.13 -1.69; H 1.99 -2.19 -2.71; C 0.57 -2.83 -1.16; H -0.03 -3.60 -1.64; C 1.43 1.64 0.72; H 2.34 1.41 1.26; C 0.17 1.94 1.29; H -0.07 1.94 2.36; C -0.76 2.19 0.25; H -1.82 2.40 0.39; C -0.08 2.06 -1.00; H -0.51 2.22 -1.98; C 1.27 1.72 -0.71; H 2.06 1.59 -1.45; H -0.22 -0.45 -1.60; H -0.34 -0.35 1.64; C -2.36 -0.44 -0.20; H -3.27 0.02 0.21; H -2.61 -1.39 -0.68; H -2.05 0.25 -1.00; Si -1.92 -0.93 1.72; O -2.50 0.42 2.49; Si -3.26 0.62 3.92; H -4.58 -0.06 3.93; H -3.46 2.07 4.13; H -2.44 0.08 5.04; O -3.15 -2.05 1.60; Si -3.44 -3.33 2.58; H -4.73 -3.92 2.14; H -2.38 -4.37 2.46; H -3.58 -2.93 4.01; O -1.15 -1.80 2.95; Si 0.05 -1.55 4.03; H -0.44 -1.85 5.40; H 0.52 -0.14 3.99; H 1.20 -2.44 3.72"}, {"imaginary_mode_cm-1": "64i", "enthalpy_over_the_free_reactants_at_298_K_kJ_mol": {"ωB97M-V": 297.6, "PW6B95-D3(BJ)": 290.3, "PBE0-D3(BJ)": 283.8, "r²SCAN-D4": 283.8, "range": "13.8 kJ/mol, 5% of their mean size", "signs": "agree"}, "of_which_zero_point_kJ_mol": 8.2, "entropy_at_298_K_J_mol_K": -225.1, "parting": ["Mo–C 2.05 Å, order 0.84; summed over that group's 5 donor atoms, 2.12", "Si–C 3.23 Å, order 0.00"], "forming": ["Mo–C 2.21 Å, order 1.06", "Si–C 2.07 Å, order 0.66"], "other_bonds_between_the_two": ["Mo–Si 2.85 Å, order 0.37", "H–Si 1.98 Å, order 0.22"], "charge_on_the_first_reactants_atoms_e": 0.3, "structure_Å": "Mo 0.00 0.00 0.00; C -1.42 -1.81 0.22; H -2.12 -1.89 1.05; C -0.09 -2.30 0.21; H 0.41 -2.81 1.03; C 0.49 -1.98 -1.05; H 1.51 -2.20 -1.35; C -0.50 -1.29 -1.83; H -0.37 -0.92 -2.84; C -1.68 -1.20 -1.05; H -2.63 -0.77 -1.36; C 2.74 1.59 -0.11; H 3.80 1.42 0.10; C 1.99 2.57 0.39; H 2.28 3.35 1.10; C 0.56 2.34 -0.08; H -0.05 3.22 -0.32; C 0.68 1.44 -1.29; H 0.24 1.69 -2.25; C 1.90 0.72 -0.99; H 2.37 0.06 -1.72; H -1.35 0.87 -0.40; H -0.88 0.32 1.40; C 1.37 -0.30 1.71; H 0.89 -0.85 2.54; H 1.78 0.63 2.11; H 2.22 -0.90 1.35; Si -0.60 2.26 1.63; O -2.18 2.48 1.30; Si -3.53 1.62 1.00; H -3.47 0.27 1.61; H -3.76 1.47 -0.47; H -4.69 2.35 1.58; O -0.38 1.64 3.14; Si -0.90 0.50 4.18; H -1.39 -0.71 3.46; H 0.22 0.12 5.08; H -2.02 1.05 4.98; O -0.09 3.80 1.95; Si 0.16 4.51 3.41; H 0.35 5.97 3.16; H 1.38 3.97 4.07; H -1.00 4.33 4.32"}], "lowest_complexes_found": [{"what": "the reactants' complex", "enthalpy_over_the_free_reactants_at_298_K_kJ_mol": {"ωB97M-V": -29.5, "PW6B95-D3(BJ)": -30.4, "PBE0-D3(BJ)": -29.2, "r²SCAN-D4": -23.9, "range": "6.5 kJ/mol, 23% of their mean size", "signs": "agree"}, "entropy_at_298_K_J_mol_K": -178.1, "parting": ["Mo–C 2.22 Å, order 0.55; summed over that group's 5 donor atoms, 2.48", "Si–C 1.84 Å, order 1.22"], "forming": ["Mo–C 4.25 Å, order 0.00", "Si–C 4.27 Å, order 0.00"], "charge_on_the_first_reactants_atoms_e": 0.07}, {"what": "an intermediate that of the reacting bonds has only the old Mo–C and the new Mo–C", "enthalpy_over_the_free_reactants_at_298_K_kJ_mol": {"ωB97M-V": 182.7, "PW6B95-D3(BJ)": 170.1, "PBE0-D3(BJ)": 170.5, "r²SCAN-D4": 170.0, "range": "12.7 kJ/mol, 7% of their mean size", "signs": "agree"}, "entropy_at_298_K_J_mol_K": -198.1, "parting": ["Mo–C 2.31 Å, order 0.54; summed over that group's 5 donor atoms, 2.32", "Si–C 2.67 Å, order 0.08"], "forming": ["Mo–C 2.23 Å, order 1.01", "Si–C 2.89 Å, order 0.07"], "other_bonds_between_the_two": ["Mo–Si 2.45 Å, order 0.82", "H–Si 1.81 Å, order 0.32"], "charge_on_the_first_reactants_atoms_e": 0.33}]}], "rates": {"°C": [100, 200, 300, 400], "log10_rate_constant_cm3_per_molecule_and_s": {"ωB97M-V": [-63.2, -53.3, -46.9, -42.3], "PW6B95-D3(BJ)": [-61.6, -52.1, -45.8, -41.5], "PBE0-D3(BJ)": [-61.4, -51.9, -45.7, -41.4], "r²SCAN-D4": [-61.6, -52.1, -45.9, -41.5], "range": [1.8, 1.4, 1.2, 0.9]}, "ωB97M-V_log10_chance_per_collision": [-53.5, -43.7, -37.3, -32.8], "ωB97M-V_limited_at_300_°C_by": "a saddle", "ωB97M-V_tunnelling_factor_at_the_highest_saddle": [1.0, 1.0, 1.0, 1.0]}, "run_times": ["search over shapes, conformers and spins, with the learned potential OrbMol-v2, 3 runs (17 to 23 atoms): 109 to 127 s each on 4 vCPUs (AMD EPYC, Intel Xeon).", "ωB97X-D3(BJ) relaxations and vibrations, and single points in four functionals, in PySCF, 2 runs (17 to 23 atoms): 2,038 to 2,501 s each on 8 vCPUs (AMD EPYC).", "ωB97X-D3(BJ) relaxations and vibrations, and single points in four functionals, in PySCF, 2 runs (20 to 26 atoms): 697 to 2,479 s each on 16 vCPUs (AMD EPYC).", "search over shapes, conformers and spins, with the learned potential OrbMol-v2 (26 atoms): 172 s on 16 vCPUs (AMD EPYC).", "search for a reaction's path, with the learned potential OrbMol-v2 (43 atoms): 6,850 s on 16 vCPUs (AMD EPYC).", "ωB97X-D3(BJ) saddle search and vibrations, and single points in four functionals, in PySCF, 2 runs (43 atoms): 14,319 to 16,161 s each on 32 vCPUs (AMD EPYC).", "ωB97X-D3(BJ) relaxation of a complex, its vibrations, and single points in four functionals, in PySCF, 2 runs (43 atoms): 14,208 to 15,604 s each on 32 vCPUs (AMD EPYC).", "search for a reaction's path, with the learned potential OrbMol-v2 (43 atoms): 7,034 s on 32 vCPUs (AMD EPYC)."]}